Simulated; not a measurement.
{"formula": "CuNiCoSe4", "space_group": "Imma", "property": "Bader charges", "method": {"name": "r²SCAN, with Bader's analysis of the density", "program": "our DFT code", "known_error": "In our tests on over 100 crystals, our DFT code's and VASP's mean charges of an element differed by 0.01 e in the median, and by about 0.3 e at most, in perchlorates, where our DFT code's match a calculation with all the electrons."}, "notes": ["A Bader charge is not an oxidation state: in a salt it's usually smaller, and in an alloy it also counts how the atoms share the space.", "Our own script averages the atoms' charges, and gives any maximum of the density on a bond between two like atoms of a non-metal or metalloid to those atoms.", "Electrons between the atoms, as in an electride, count as an atom's unless the density has a maximum there.", "The remaining notes are on the crystal's structure and ground state.", "Without a U, r²SCAN can turn an insulating sulfide or selenide with moments into a metal, as r²SCAN did GaV₄S₈ in our tests, though most such metals had no gap in HSE06 either."], "caution": "The crystal's structure or ground state is in some doubt; see the notes after the results.", "values": {"mean_charges_e": {"Cu": 0.45, "Ni": 0.53, "Co": 0.6, "Se": -0.4}, "mean_basin_volumes_Å3": {"Cu": 14.9, "Ni": 10.5, "Co": 10.2, "Se": 22.5}}, "structure": {"cell": {"a": 7.039, "b": 7.138, "c": 9.982}, "sites": [["Cu", "4e", 0, 0.25, 0.6275], ["Ni", "4a", 0, 0, 0], ["Co", "4c", 0.25, 0.25, 0.25], ["Se", "8h", 0, 0.0265, 0.2401], ["Se", "8i", 0.2283, 0.25, 0.013]], "relaxed_in": "r²SCAN", "starting_structure": "a guess, made by putting other elements into another crystal's structure, and relaxing or resizing it with learned potentials"}, "ground_state": {"method": "r²SCAN", "program": "our DFT code", "energy_above_hull_meV_per_atom": 0, "magnetic_order": "ferromagnetic"}, "notes_on_the_results": {"notes": ["The remaining notes are on the crystal's structure and ground state.", "DFT often gives a metal weak moments that the real one lacks, so this one's may not be real."]}, "run_times": {"this_property": ["Our DFT code, r²SCAN single point with Bader charges (14 atoms, 7×7×7 k-mesh, spin-polarised): 77 s on 16 vCPUs (AMD EPYC)."]}}